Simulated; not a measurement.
{"reaction": "In(CH3)3 + SiH2Cl2 → In(SiHCl2)(CH3)2 + CH4", "what": "Silylation in the gas: the SiHCl2 of SiH2Cl2 takes the place of CH3 on In, and that leaves with its H.", "about": "One reaction of two uncharged molecules in the gas. The first is a precursor for atomic layer or chemical vapour deposition, a fragment of one or the product of its earlier exchanges, and the other a co-reactant, etchant, by-product or radical that it may meet. Such reactions run where doses overlap, and are only analogues of those on a surface. The reaction was listed by rule, so the same pair may react faster in another way, and its molecules may never have been made. Each is taken as a monomer, though some, such as BH3 and many of Al's, dimerise. Formulas show which atoms are joined, and no multiple bonds.", "method": {"program": "PySCF 2.15.1, in Gaussian basis sets with density fitting. Elements beyond Kr have scalar-relativistic core potentials, and lighter ones no relativity.", "search": "The learned potential OrbMol-v2 searched each molecule's shapes, conformers and spins. It sought the path from random guesses with the bonds half made, and by drawing the free molecules together, and followed each saddle down on both sides. Isomers of one complex are taken to interconvert freely.", "structures": "The lowest few forms of each molecule and the lowest path's saddles were relaxed in ωB97X-D3(BJ), in def2-TZVP with def2-SVP on C and H. So were that path's intermediates, and the reactants' complex and the deepest one where the potential binds them by over 34 kJ/mol, in one whole spin. That functional also gave the harmonic vibrations (by finite differences), the dipoles, the Mayer bond orders and the Hirshfeld charges, whose free atoms are spherical, spin-restricted Hartree–Fock ones.", "energies": "Single points on those structures in def2-TZVPD, with no counterpoise correction. ωB97M-V is the main method, and each molecule has the spin that is lowest in it. Open shells are unrestricted, and so is a singlet saddle, pair's complex or molecule with a partly filled d shell, where ωB97X-D3(BJ) finds that lower. Those states were tested for stability only in that functional, from which the others start. The d⁰ molecules of Cr, Ru and Os were tested too, unless a doubt says otherwise, but are taken as open shells only where all four functionals prefer that by 8 kJ/mol or more, since exact exchange favours it. Other singlet molecules are restricted and untested. r²SCAN has no exact exchange, and usually puts barriers too low. Spin–orbit coupling is left out, but for the levels of free O, OH and halogen atoms, which are from separate first-order PBE0 runs in our DFT code.", "CCSD(T)": "On restricted Hartree–Fock orbitals with a frozen core, in def2-TZVPP, plus MP2's change on going to def2-QZVPP. It isn't extrapolated to a complete basis. Transition metals' outer s and p shells, and the d shells of Ga to Br and In to I, are correlated in these valence bases with no counterpoise correction, which overbinds their saddles and complexes (by up to 26 kJ/mol, or 39%, in a few tests in MP2).", "thermal_terms": "Ideal gases at 1 bar, of rigid rotors with unscaled harmonic vibrations, each in one conformer. The entropy of modes under about 100 cm⁻¹ is damped by Grimme's formula. All the methods share these terms.", "rates": "Transition-state theory from the free reactants over each saddle, with Eckart's tunnelling. That is in series with their meeting, as hard spheres 5 Å across, and with the products' parting, by detailed balance with such a meeting (or for a single product, with its falling apart at kT/h). They're forward rates, in the limit of high pressure, with any complex in a steady state. An error of 10 kJ/mol changes one eightfold at 300 °C. The shared entropies' error can be tenfold too, and isn't in the spread."}, "known_errors": ["Against measurements on small molecules, ωB97M-V missed three of our five marks. Its reaction enthalpies are off by 7 kJ/mol on average (8%) in 27 cases with no transition metal, which passed, and by 20 (24%) in 14 with one, which missed. Its 16 rates of abstraction are off threefold on average, which passed. Its 12 other rates are off twentyfold, and their changes between like cases by 106%, which missed. The worst are its only two of transition metals: Ti(NMe2)4 with NH3 is ten million times too slow, for no known reason, and Fe(CO)4 with H2, which changes spin, 20,000 times too fast. Its 20 activation energies are off by 7 kJ/mol (42%), which missed. In that order CCSD(T), which lacks that Ti case, is off by 6%, 16%, elevenfold, eightfold and 21%. Four more cases have no calculated rate. Nearly all the rates are of silanes and germanes, and none is of Mo, W, Ru, Rh or Ir, nor of an exchange between centres, a silylation, an addition to an oxo or a transfer of O.", "In 47 random cases with a rate, most of them small, a separate search from other random starts gave one over ten times higher in 1 (2%), by 300,000 times, and over ten times lower in 2.", "DFT refines only the potential's lowest saddle for a stage, unless that fails. "], "molecules": {"In(CH3)3": {"spin": "singlet", "reacting_bonds": ["In–C 2.15 Å, order 1.03"], "charges_e": ["In +0.60"], "dipole_D": 0.01, "symmetry_number": 6}, "SiH2Cl2": {"spin": "singlet", "reacting_bonds": ["H–Si 1.47 Å, order 0.94"], "dipole_D": 1.23, "symmetry_number": 2}, "In(SiHCl2)(CH3)2": {"spin": "singlet", "reacting_bonds": ["In–Si 2.55 Å, order 0.85"], "charges_e": ["In +0.51"], "dipole_D": 2.93, "symmetry_number": 1}, "CH4": {"spin": "singlet", "reacting_bonds": ["H–C 1.10 Å, order 1.00"], "dipole_D": 0.0, "symmetry_number": 12}}, "reaction_enthalpy_at_298_K_kJ_mol": {"ωB97M-V": -50.0, "PW6B95-D3(BJ)": -58.7, "PBE0-D3(BJ)": -60.6, "r²SCAN-D4": -56.0, "CCSD(T)": -47.4, "range": "13.2 kJ/mol, 24% of their mean size", "signs": "agree"}, "of_which_zero_point_kJ_mol": 5.1, "reaction_entropy_at_298_K_J_mol_K": -16.5, "ωB97M-V_reaction_free_energy_at_1_bar_kJ_mol": {"100 °C": -43.2, "200 °C": -40.6, "300 °C": -37.8, "400 °C": -34.9}, "paths": [{"whole_spin": "singlet", "tries": 128, "path": "The lowest found. A lower one may exist.", "stages": [{"imaginary_mode_cm-1": "1472i", "enthalpy_over_the_free_reactants_at_298_K_kJ_mol": {"ωB97M-V": 145.8, "PW6B95-D3(BJ)": 133.7, "PBE0-D3(BJ)": 119.4, "r²SCAN-D4": 116.5, "CCSD(T)": 140.6, "range": "29.3 kJ/mol, 22% of their mean size", "signs": "agree"}, "of_which_zero_point_kJ_mol": -1.5, "entropy_at_298_K_J_mol_K": -163.4, "parting": ["In–C 2.38 Å, order 0.55", "H–Si 1.83 Å, order 0.46"], "forming": ["In–Si 2.87 Å, order 0.30", "H–C 1.54 Å, order 0.35"], "other_bonds_between_the_two": ["In–H 1.90 Å, order 0.16"], "charge_on_the_first_reactants_atoms_e": 0.12, "structure_Å": "In 0.00 0.00 0.00; C -0.44 -1.96 0.67; H -1.43 -2.29 0.29; H 0.32 -2.67 0.32; H -0.46 -1.97 1.76; C 1.76 0.79 1.40; H 1.84 0.49 2.46; H 2.05 1.84 1.29; H 2.50 0.18 0.85; C -0.09 1.36 -1.63; H 0.62 1.07 -2.41; H -1.10 1.37 -2.06; H 0.15 2.37 -1.27; Cl -3.20 0.94 0.92; Si -1.49 1.36 2.04; H -1.65 2.78 2.44; H 0.25 1.04 1.57; Cl -1.64 0.26 3.79"}]}], "rates": {"°C": [100, 200, 300, 400], "log10_rate_constant_cm3_per_molecule_and_s": {"ωB97M-V": [-34.7, -30.7, -27.9, -26.0], "PW6B95-D3(BJ)": [-33.0, -29.3, -26.8, -25.0], "PBE0-D3(BJ)": [-31.0, -27.7, -25.5, -23.9], "r²SCAN-D4": [-30.6, -27.4, -25.2, -23.7], "CCSD(T)": [-33.9, -30.1, -27.4, -25.6], "range": [4.1, 3.3, 2.7, 2.3]}, "ωB97M-V_log10_chance_per_collision": [-25.1, -21.2, -18.5, -16.5], "ωB97M-V_limited_at_300_°C_by": "a saddle", "ωB97M-V_tunnelling_factor_at_the_highest_saddle": [6.5, 2.7, 1.9, 1.6]}, "run_times": ["search over shapes, conformers and spins, with the learned potential OrbMol-v2, 4 runs (5 to 13 atoms): 9 to 25 s each on 4 vCPUs (AMD EPYC, Intel Xeon).", "ωB97X-D3(BJ) relaxations and vibrations, and single points in four functionals, in PySCF, 3 runs (5 to 13 atoms): 15 to 356 s each on 4 vCPUs (AMD EPYC).", "ωB97X-D3(BJ) relaxations and vibrations, and single points in four functionals, in PySCF (13 atoms): 986 s on 8 vCPUs (Intel Xeon).", "search for a reaction's path, with the learned potential OrbMol-v2, 2 runs (18 atoms): 412 to 572 s each on 16 vCPUs (AMD EPYC).", "ωB97X-D3(BJ) saddle search and vibrations, and single points in four functionals, in PySCF (18 atoms): 877 s on 8 vCPUs (AMD EPYC).", "CCSD(T) in a triple-zeta basis, and MP2 in that and a quadruple-zeta one, in PySCF (18 atoms): 2,161 s on 32 vCPUs (AMD EPYC).", "CCSD(T) in a triple-zeta basis, and MP2 in that and a quadruple-zeta one, in PySCF (13 atoms): 517 s on 8 vCPUs (AMD EPYC).", "CCSD(T) in a triple-zeta basis, and MP2 in that and a quadruple-zeta one, in PySCF, 2 runs (5 atoms): 7 to 63 s each on 4 vCPUs (AMD EPYC).", "CCSD(T) in a triple-zeta basis, and MP2 in that and a quadruple-zeta one, in PySCF (13 atoms): 1,587 s on 16 vCPUs (AMD EPYC)."]}